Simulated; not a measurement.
{"property": "nucleation of a metal on a surface: a small cluster", "metal": "Co", "atoms": 3, "substrate": "bare Ge(100), with buckled dimers (p(2×2))", "series": ["Co clusters on bare Ge(100), with buckled dimers (p(2×2)), by the number of atoms", "Clusters of 3 atoms on bare Ge(100), with buckled dimers (p(2×2)), by the metal", "Clusters of 3 Co atoms, by the substrate"], "slab": "The slab was cut from the bulk crystal, with 7 atomic layers and an H-capped back. The lowest 2 layers and their H are held. Its cell has 72 atoms. The p(2×2) buckling stands in for the real face's closely related c(4×2).", "method": "Plane-wave PAW DFT, with a dipole correction, a 2×2 k-mesh shifted off Γ and 0.03 eV of Gaussian smearing, from which the energies are extrapolated to none. r²SCAN+rVV10 (cutoff 510 eV) chose the structures. PBEsol (510 eV) and rev-vdW-DF2 (510 eV) relaxed those again wherever they give a value, with no wider search. All are on r²SCAN+rVV10's lattice. In the DFT code each final energy had a search for lower electronic states with collinear spins, which doesn't try every magnetic order. There is no spin–orbit, zero-point or thermal term, and no vibrations were calculated. The free atom is in each method's lowest state, which needn't be the real atom's.", "search": "The learned potentials PET-MAD-S v1.6.0 and PET-OMat-S v1.0.0 (with D3) and a third one relaxed 594 random, grown and altered starts, some of them as deep as the lone adatom, and any that split or came within 4.3 Å of its periodic image was dropped. r²SCAN+rVV10 at 450 eV on a 1×1 k-mesh shifted off Γ began to relax 16 of their low structures, and went on with 6, of which 3 had the full settings. A potential also chose some of the relaxations' steps, but every structure here ends on DFT's own forces (at most 0.06 eV/Å, or 0.08 in the other relaxed methods). The lone adatom was relaxed from a structure that another search had found. In rev-vdW-DF2 the lone adatom is a lower one, at another site or spin than the one that is printed, from a separate search for its diffusion in the same cell. The clusters had no such search, so that is left out of the agreement on the binding's sign.", "definitions": "On the learned potentials most of this metal's clusters break bonds of this surface, so flat and heaped ones aren't compared. The energies are of the lowest structure that was met by relaxing clusters onto the surface, and include any reaction, so the binding against free atoms is only a lower bound. A positive binding is a gain.", "known_errors": "This method missed our own marks against measurements. In r²SCAN+rVV10, dimers' binding on metals had a median error of 47% (0.09 eV; always guessing the measured median gives 34%), too strong in 6 of 14, with the right sign in 10 of 11 changes over 0.1 eV. Lone atoms' binding, nearly all on metals, had a median error of 26% (0.53 eV; always guessing the measured median gives 15%), too strong in 21 of 26, with the right sign in 48 of 62 changes over 0.1 eV. Whether the flat cluster of six is the lower gave the observed wetting in 50 of 59 pairs, and wrongly said 'wets' in 9 and 'does not wet' in 0, while guessing that metals alone are wetted gets 50. No nitride, silica or passivated face was among these. A search of twice the effort from another seed, on 5 random pairs of this sort, ended over 0.1 eV lower for 3 of 10 structures and as much higher for 1 (by at most 0.6 eV, or 4% of that one's binding against free atoms).", "doubts": ["Some of these results are doubtful; see the notes after them."], "energies_eV": {"binding per atom, against lone adatoms": {"r²SCAN+rVV10": -0.2, "PBEsol": 0.04, "rev-vdW-DF2": 0.08}, "energy per atom over the bulk metal": {"r²SCAN+rVV10": 0.68, "PBEsol": 0.13, "rev-vdW-DF2": 0.25}, "binding per atom, against free atoms": {"r²SCAN+rVV10": 4.21, "PBEsol": 5.69, "rev-vdW-DF2": 4.92}}, "agreement_on_the_sign": {"binding per atom, against lone adatoms": "too close to tell, as a value is within 0.04 eV of zero"}, "structures_in_r²SCAN+rVV10": {"surface_cell_ang": [[11.31, 0.0], [0.0, 11.31]], "lowest": {"shape": "planar", "distances_between_neighbours_ang": [2.57, 2.57], "each_atom's_nearest_in_the_slab_ang": ["Ge 2.40, Ge 2.48, Ge 2.49, Ge 2.52, Ge 2.54, Ge 2.59", "Ge 2.28, Ge 2.30, Ge 2.39, Ge 2.39, Ge 2.44, Ge 2.56", "Ge 2.40, Ge 2.47, Ge 2.49, Ge 2.52, Ge 2.54, Ge 2.59"], "heights_over_the_clean_slab's_highest_atom_but_H_ang": [-2.15, -0.55, -2.15], "slab_bonds_parted": {"Ge–Ge": 5}, "largest_move_of_a_slab_atom_but_H_ang": 1.82, "bader_charge_e": -0.35, "atoms'_Hirshfeld_moments_muB": [0.9, 0.3, 0.9], "moment_of_the_cell_muB": 1.0, "highest_filled_and_lowest_empty_level_on_the_mesh_from_the_vacuum_eV": [-4.79, -4.63], "binding_within_the_cluster_lifted_off_and_frozen_eV": 3.17, "binding_of_that_frozen_cluster_to_the_slab_eV": 9.46, "distance_to_its_periodic_image_ang": 8.9, "atoms_from_its_middle_ang": ["Co -1.43 -1.42 -0.53", "Co 0.01 -0.01 1.07", "Co 1.42 1.43 -0.53"], "nearest_slab_atoms_ang": ["Ge -1.07 1.07 -0.63", "Ge 1.02 -1.01 -0.74", "Ge 0.27 2.24 1.82", "Ge -2.24 -0.28 1.82", "Ge -1.00 -0.90 -2.84", "Ge 0.91 1.00 -2.84", "Ge 1.67 -1.67 1.75", "Ge 3.08 3.13 -1.22", "Ge -3.13 -3.08 -1.22", "Ge 3.87 1.12 0.06", "Ge -1.12 -3.87 0.06", "Ge -0.76 -2.24 2.06", "Ge 2.24 0.77 2.06", "Ge -3.93 -1.05 0.04", "Ge 1.04 3.93 0.04"]}}, "lone_adatom": {"binding_against_the_free_atom_eV": {"r²SCAN+rVV10": 4.41, "PBEsol": 5.64, "rev-vdW-DF2": 4.84}, "in_r²SCAN+rVV10": {"each_atom's_nearest_in_the_slab_ang": ["Ge 2.34, Ge 2.40, Ge 2.53, Ge 2.53, Ge 2.57, Ge 2.58"], "heights_over_the_clean_slab's_highest_atom_but_H_ang": [-2.11], "slab_bonds_parted": {"Ge–Ge": 1}, "largest_move_of_a_slab_atom_but_H_ang": 0.99, "bader_charge_e": 0.04, "atoms'_Hirshfeld_moments_muB": [1.1], "moment_of_the_cell_muB": 1.0, "highest_filled_and_lowest_empty_level_on_the_mesh_from_the_vacuum_eV": [-4.88, -4.41]}}, "free_atom's_unpaired_electrons": {"r²SCAN+rVV10": 3.0, "PBEsol": 3.0, "rev-vdW-DF2": 3.0, "HSE06+D3(BJ)": 3.0}, "bulk_metal_cohesive_energy_eV": {"r²SCAN+rVV10": 4.89, "PBEsol": 5.82, "rev-vdW-DF2": 5.17}, "fcc_Co_over_the_hcp_that_is_the_reference_eV": {"r²SCAN+rVV10": -0.04, "PBEsol": 0.02, "rev-vdW-DF2": 0.02}, "clean_slab_in_r²SCAN+rVV10": {"band_edges_from_the_vacuum_on_a_2x2_mesh_through_Gamma_eV": [-4.95, -4.65]}, "other_runs": "Those of the lone adatom, the clean slab and the other references are in this pair's record of two atoms, and each smaller cluster's in its own.", "notes_on_the_results": {"doubts": ["Under the lone adatom, a slab atom over 4.5 Å away moved by 1.0 Å, so its energy may include a change of the surface itself.", "The lone adatom lies 2.1 Å below the slab's highest atom but H, and so in the surface or a hollow of it.", "An atom of the lowest cluster of 2 lies 2.1 Å below the slab's highest atom but H, and so in the surface or a hollow of it.", "An atom of the lowest cluster lies 2.1 Å below the slab's highest atom but H, and so in the surface or a hollow of it.", "In r²SCAN+rVV10 the lone adatom has sunk into the surface, while 1 of the 3 atoms of the cluster that the energies use lies over 1.5 Å higher. So its bindings against lone adatoms include the cost of bringing those up, and don't say how atoms bind when they meet on top of the surface.", "On the learned potentials, bonds of the slab parted under 94% of the clusters of four that were let down on it. Such structures are many, so a lower one may well have been missed, for the lone adatom too."]}, "run_times": ["relaxations with a learned potential, and not DFT, 2 runs (75 atoms): 7 to 11 s each on one shared H100.", "search for a cluster's structures on the learned potential PET-MAD-S v1.6.0 (75 atoms): 662 s on 8 vCPUs (Intel Xeon).", "search for a cluster's structures on the learned potential PET-OMat-S v1.0.0 (75 atoms): 548 s on 8 vCPUs (Intel Xeon).", "r²SCAN+rVV10 points of a first look at a cluster, in the DFT code, 3 runs (75 atoms): 180 to 528 s each on 8 vCPUs (AMD EPYC, Intel Xeon).", "r²SCAN+rVV10 points of a first look at a cluster (first steps chosen on PET-MAD-S v1.6.0, corrected to them), in the DFT code, 2 runs (75 atoms): 154 to 435 s each on 8 vCPUs (AMD EPYC, Intel Xeon).", "r²SCAN+rVV10 points of a first look at a cluster (first steps chosen on PET-OMat-S v1.0.0, corrected to them), in the DFT code, 3 runs (75 atoms): 156 to 540 s each on 8 vCPUs (AMD EPYC, Intel Xeon).", "r²SCAN+rVV10 points that relax a cluster (first steps chosen on PET-MAD-S v1.6.0, corrected to them), in the DFT code, 2 runs (75 atoms): 528 to 1,141 s each on 8 vCPUs (Intel Xeon).", "r²SCAN+rVV10 points that relax a cluster (first steps chosen on PET-OMat-S v1.0.0, corrected to them), in the DFT code, 2 runs (75 atoms): 470 to 492 s each on 8 vCPUs (AMD EPYC).", "r²SCAN+rVV10 points that relax a cluster, with the search for lower states (first steps chosen on PET-MAD-S v1.6.0, corrected to them), in the DFT code, 2 runs (75 atoms): 597 to 674 s each on 16 vCPUs (AMD EPYC).", "search for a cluster's structures at the lone adatom's depth, on the learned potential PET-MAD-S v1.6.0, 2 runs (75 atoms): 106 to 132 s each on 16 vCPUs (AMD EPYC).", "search for a cluster's structures at the lone adatom's depth, on the learned potential PET-OMat-S v1.0.0, 2 runs (75 atoms): 82 to 125 s each on 16 vCPUs (AMD EPYC, Intel Xeon).", "r²SCAN+rVV10 points of a first look at a cluster (first steps chosen on PET-MAD-S v1.6.0, corrected to them), in the DFT code, 4 runs (75 atoms): 19 to 42 s each on one H100.", "r²SCAN+rVV10 points of a first look at a cluster (first steps chosen on PET-OMat-S v1.0.0, corrected to them), in the DFT code, 4 runs (75 atoms): 18 to 26 s each on one H100.", "r²SCAN+rVV10 points that relax a cluster (first steps chosen on PET-OMat-S v1.0.0, corrected to them), in the DFT code (75 atoms): 20 s on one H100.", "r²SCAN+rVV10 points that relax a cluster (first steps chosen on PET-MAD-S v1.6.0, corrected to them), in the DFT code (75 atoms): 25 s on one H100.", "r²SCAN+rVV10 points that relax a cluster, with the search for lower states (first steps chosen on PET-OMat-S v1.0.0, corrected to them), in the DFT code (75 atoms): 67 s on one H100.", "PBEsol points that relax a cluster, with the search for lower states (first steps chosen on PET-OMat-S v1.0.0, corrected to them), in the DFT code (75 atoms): 42 s on one H100.", "rev-vdW-DF2 points that relax a cluster, with the search for lower states (first steps chosen on PET-OMat-S v1.0.0, corrected to them), in the DFT code (75 atoms): 34 s on one H100.", "r²SCAN+rVV10 single points of a cluster lifted off its slab, with the search for lower states, in the DFT code (3 atoms): 28 s on one H100."]}